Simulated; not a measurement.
{"formula": "Ba3Lu2OsO9", "space_group": "P-3m1", "property": "a calculation that gave no result", "of": {"calculation": "magnetocrystalline anisotropy", "settings": {"functional": "r2SCAN", "self-consistent": false}}, "method": {"name": "magnetocrystalline anisotropy, for the crystal as relaxed in r²SCAN", "program": "dft"}, "notes": ["The remaining notes are on the crystal's structure and ground state.", "Without a U, r²SCAN can turn an insulating oxide or halide with moments into a metal.", "The magnetic orders were compared without spin–orbit coupling, which is strong on Os, and can change which is lowest.", "r²SCAN can give a metal moments that are too large, or that the real one lacks, and can choose the wrong order."], "caution": "The crystal's structure or ground state is in some doubt; see the notes after the results.", "structure": {"cell": {"a": 5.948, "c": 7.269}, "sites": [["Ba", "1a", 0, 0, 0], ["Ba", "2d", "1/3", "2/3", 0.3192], ["Lu", "2d", "1/3", "2/3", 0.8315], ["Os", "1b", 0, 0, 0.5], ["O", "3e", 0.5, 0, 0], ["O", "6i", 0.154, 0.846, 0.6506]], "relaxed_in": "r²SCAN", "starting_structure": "a guess, made by putting other elements into another crystal's structure, and relaxing or resizing it with learned potentials"}, "ground_state": {"method": "r²SCAN", "program": "dft", "energy_above_hull_meV_per_atom": 0, "magnetic_order": "ferromagnetic", "kind_of_order_is_decided_in_this_method": false}, "notes_on_the_results": {"notes": ["The anisotropy is not settled, since the spins' response to spin–orbit coupling could not be solved.", "The remaining notes are on the crystal's structure and ground state.", "The magnetic order is undecided, since the lowest states are too close to rank with confidence.", "The Os ions lie on a symmetry axis and, by a rough count from the net moment, may have their d level partly filled. Uniform strains that split it led to no clearly lower state, but no run started from a Jahn–Teller distortion that alternates from ion to ion. So r²SCAN could have missed a gap that needs such a distortion, or an order of the orbitals or charges.", "The ground state's Fermi level lies about 0.2 eV below a gap of about 0.5 eV, with 1 hole between them for every 15 atoms.", "Spin–orbit coupling takes the ground state's density of states at the Fermi level from 0.40 to 0.26 per eV per atom."]}, "run_times": {"this_calculation": ["r²SCAN single point with force-theorem magnetic anisotropy, stopped by an error (15 atoms, 240 k-points, spin-polarised): 41 s on 16 vCPUs (Intel Xeon)."]}}